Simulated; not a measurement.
{"formula": "Ba7Ir(BO3)6", "space_group": "R-3", "property": "effective masses", "method": {"name": "r²SCAN without spin–orbit coupling or phonons, as the bare bands' conductivity masses, averaged over each edge's carriers at 300 K", "program": "The DFT code and BoltzTraP2 26.3.1", "known_error": "We have no test on magnets or on bands as narrow as its electrons' and holes', whose masses depend strongly on the functional, and whose real carriers often hop as small polarons."}, "notes": ["A carrier's mass is the harmonic mean over directions.", "The distance to the next band is the least at one k-point, among the states within 0.1 eV of the edge.", "The masses are averaged over magnetic domains.", "A density-of-states mass is that of one band with both spins which would hold as many carriers.", "Spin–orbit coupling on its heavy atoms can change the masses markedly.", "The moments are held in their order, which a real crystal may have lost at 300 K. Another order, even of nearly the same energy, can halve or double a heavy mass.", "Coordinates of k are in the reciprocal axes of the conventional cell.", "The remaining notes are on the crystal's structure and ground state.", "The magnetic orders were compared without spin–orbit coupling, which is strong on Ir, and can change which is lowest.", "r²SCAN can choose the wrong magnetic order, or give one to a crystal that really has none."], "caution": "Some of these results are doubtful; see the notes after them.", "structure": {"cell": {"a": 13.067, "c": 9.532}, "sites": [["Ba", "3a", 0, 0, 0], ["Ba", "18f", 0.0361, 0.4679, 0.3002], ["Ir", "3b", 0, 0, 0.5], ["B", "18f", 0.0569, 0.1887, 0.2544], ["O", "18f", 0.0084, 0.2534, 0.2052], ["O", "18f", 0.03, 0.1478, 0.3949], ["O", "18f", 0.0354, 0.8659, 0.1785]], "relaxed_in": "r²SCAN", "starting_structure": "a guess, made by putting other elements into another crystal's structure, and relaxing or resizing it with learned potentials"}, "values": {"electron_mass_mₑ": 29, "electron_masses_by_direction_mₑ": {"in the ab plane": 26, "along c": 39}, "electron_density_of_states_mass_mₑ": 10, "effective_density_of_conduction_states_at_300_K_per_cm3": 8.2e+20, "conduction_bottom_at": "near k = (0.97, −0.87, 0.14)", "distance_to_the_next_conduction_band_of_its_spin_eV": 2.79, "distance_to_the_conduction_bottom_of_the_other_spin_eV": 2.56, "hole_mass_mₑ": 33, "hole_masses_by_direction_mₑ": {"in the ab plane": 31, "along c": 37}, "hole_density_of_states_mass_mₑ": 8.8, "effective_density_of_valence_states_at_300_K_per_cm3": 6.5e+20, "valence_top_at": "zone-boundary point k = (0.5, 0, 0.5)", "distance_to_the_next_valence_band_of_its_spin_eV": 0.23, "distance_to_the_valence_top_of_the_other_spin_eV": 0.2}, "ground_state": {"method": "r²SCAN", "program": "dft", "energy_above_hull_meV_per_atom": 2, "magnetic_order": "ferromagnetic", "kind_of_order_is_decided_in_this_method": false}, "notes_on_the_results": {"notes": ["The gap of these bands, 0.56 eV, is well under HSE06's, 1.86, but HSE06 can overstate the gaps of such compounds, so either may be the nearer.", "The real crystal may be a metal, without these band edges.", "The remaining notes are on the crystal's structure and ground state.", "The magnetic order is undecided, since the lowest states are too close to rank with confidence. The spins lie 8.1 Å or more apart and hardly couple, so they would be paramagnetic at all but the lowest temperatures.", "A distortion to a lower symmetry strains the crystal by up to 0.7% and shifts atoms by up to 0.06 Å, which is averaged out in the structure that is given.", "Without a U, the gap in r²SCAN of a compound with moments on an open d shell can be several times too narrow."]}, "run_times": {"this_property": ["r²SCAN single point with band energies, 5 runs (32 atoms, 96 k-points, spin-polarised): from 40 s (bands at 1 k-point) to 2.8 min (bands at 320 k-points) on 16 vCPUs (AMD EPYC), summing to 8.5 min.", "BoltzTraP2, band interpolation and Boltzmann transport (32 atoms, 5 bands, 151 irreducible k-points): 3 s on 4 vCPUs (Intel Xeon).", "Together these used 2.3 vCPU-hours."]}}